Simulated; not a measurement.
{"series": "Adsorption of the chlorosilanes on hydroxylated α-Al₂O₃(0001), with 5.1 terminal OH and 5.1 bridging OH per nm²", "what_changes": "the number of Cl", "about": "These values are gathered from the members' own records, and the series may have further members that aren't given here. A pair of members is compared in the methods that have both. The methods disagree on it if two put it in opposite orders, each by more than any stated margin, and it's otherwise too close to tell if one is within that margin. Signs are counted likewise. A percentage is null where the mean size is within the margin. Agreement between methods doesn't show that they're right.", "quantities": [{"quantity": "adsorption energy, in eV", "methods_and_checks": ["Plane-wave PAW DFT, with one adsorbate in a periodic slab's cell. A learned potential proposed the poses, r²SCAN+rVV10 relaxed the best, and the other functionals took its lowest structure, which they relaxed again on metals and left as it was elsewhere, so another form may be lower in them. Each value is for the lowest structure found in which the adsorbate stays whole, counted from the clean slab and the free adsorbate, and is negative for binding. A member that reacted in every start, or in effect in its lowest structure, is missing. Reactions weren't searched for and no barrier was calculated, so a member with no remark on a lower product may be only metastable too. Members can also differ in their cell, as each one's coverage shows, and unlike surfaces in their slab's thickness and in how fully they're ended."], "members": [{"member": "SiH4", "note": "0.7 per nm²; no bond to the surface; its class is unchecked against measurements", "r²SCAN+rVV10": -0.29, "rev-vdW-DF2": -0.22, "RPBE-D3": -0.26, "HSE06-D3": -0.33, "ωB97M-V": -0.3}, {"member": "SiH2Cl2", "note": "0.7 per nm²; Si bonded to the surface's O at 1.75 Å, hydrogen-bonded; the search also met a lower product of a reaction, at -1.27 eV in r²SCAN+rVV10; its class is unchecked against measurements", "r²SCAN+rVV10": -0.61, "rev-vdW-DF2": -0.43, "RPBE-D3": -0.36, "HSE06-D3": -0.69, "ωB97M-V": -0.6}, {"member": "SiCl4", "note": "0.7 per nm²; Si bonded to the surface's O at 1.86 Å, hydrogen-bonded; the search also met a lower product of a reaction, at -1.40 eV in r²SCAN+rVV10; its class is unchecked against measurements", "r²SCAN+rVV10": -0.41, "rev-vdW-DF2": -0.27, "RPBE-D3": -0.15, "HSE06-D3": -0.5, "ωB97M-V": -0.45}], "agreement": {"margin": 0.05, "all methods": {"on_each_member's_sign": {"agree": 3, "disagree": 0}, "on_each_pair's_order": {"agree": 2, "disagree": 1}}, "rev-vdW-DF2 against r²SCAN+rVV10": {"on_each_member's_sign": {"agree": 3, "disagree": 0}, "on_each_pair's_order": {"agree": 2, "disagree": 0, "too_close_to_tell": 1}, "mean_difference": 0.13, "mean_absolute_difference_as_percent_of_the_mean_size": 29.8, "mean_absolute_difference_in_changes_between_members_as_percent_of_their_mean_size": 34.4}, "RPBE-D3 against r²SCAN+rVV10": {"on_each_member's_sign": {"agree": 3, "disagree": 0}, "on_each_pair's_order": {"agree": 2, "disagree": 1}, "mean_difference": 0.18, "mean_absolute_difference_as_percent_of_the_mean_size": 41.2, "mean_absolute_difference_in_changes_between_members_as_percent_of_their_mean_size": 71.9}, "HSE06-D3 against r²SCAN+rVV10": {"on_each_member's_sign": {"agree": 3, "disagree": 0}, "on_each_pair's_order": {"agree": 3, "disagree": 0}, "mean_difference": -0.07, "mean_absolute_difference_as_percent_of_the_mean_size": 16.0, "mean_absolute_difference_in_changes_between_members_as_percent_of_their_mean_size": 15.6}, "ωB97M-V against r²SCAN+rVV10": {"on_each_member's_sign": {"agree": 3, "disagree": 0}, "on_each_pair's_order": {"agree": 3, "disagree": 0}, "mean_difference": -0.0133, "mean_absolute_difference_as_percent_of_the_mean_size": 4.6, "mean_absolute_difference_in_changes_between_members_as_percent_of_their_mean_size": 15.6}}}]}